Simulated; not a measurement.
{"formula": "WMoGe4", "space_group": "P4/mmm", "property": "Bader charges", "method": {"name": "r²SCAN, with Bader's analysis of the density", "program": "our DFT code", "known_error": "In our tests on over 100 crystals, our DFT code's and VASP's mean charges of an element differed by 0.01 e in the median, and by about 0.3 e at most, in perchlorates, where our DFT code's match a calculation with all the electrons."}, "notes": ["A Bader charge is not an oxidation state: in a salt it's usually smaller, and in an alloy it also counts how the atoms share the space.", "Our own script averages the atoms' charges, and gives any maximum of the density on a bond between two like atoms of a non-metal or metalloid to those atoms.", "Electrons between the atoms, as in an electride, count as an atom's unless the density has a maximum there.", "The values leave out spin–orbit coupling."], "values": {"mean_charges_e": {"W": 0.37, "Mo": 0.37, "Ge": -0.18}, "mean_basin_volumes_Å3": {"W": 15.8, "Mo": 15.1, "Ge": 14.8}}, "structure": {"cell": {"a": 3.321, "c": 8.186}, "sites": [["W", "1a", 0, 0, 0], ["Mo", "1d", 0.5, 0.5, 0.5], ["Ge", "2g", 0, 0, 0.3384], ["Ge", "2h", 0.5, 0.5, 0.1625]], "relaxed_in": "r²SCAN", "starting_structure": "a guess, made by putting other elements into another crystal's structure, and relaxing or resizing it with learned potentials"}, "ground_state": {"method": "r²SCAN", "program": "our DFT code", "energy_above_hull_meV_per_atom": 86, "magnetic_order": "none"}, "run_times": {"this_property": ["Our DFT code, r²SCAN single point with Bader charges (6 atoms, 968 k-points): 21 s on 4 vCPUs (AMD EPYC)."]}}